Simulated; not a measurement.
{"formula": "Cs3Ca2At2Br5", "space_group": "I4/mmm", "property": "relaxed structure and formation energy", "method": {"name": "r²SCAN+rVV10", "program": "our DFT code", "known_error": "On compounds with a large volume per atom in our tests, it missed measured formation enthalpies by 0.06 eV per atom and volumes by 1.7% on average."}, "notes": ["A learned potential took the relaxation's first steps, and DFT finished it. No distortion of lower symmetry was looked for, except any that an order of spins or orbitals brings, so the crystal may be unstable against one.", "The values with spin–orbit coupling rest on a further run, with no atom moved. All the others leave it out. In our tests on six compounds, our DFT code and VASP differed by 0.01 eV per atom on average in the coupling's effect on the formation energy.", "The hull is built from a list of measured and predicted phases of these elements, in the same method. Most of those were relaxed by a learned potential and then loosely by DFT, which in a few left the potential's cell as it was.", "A label such as Cs1 counts that element's sites, in the structure's order.", "Our list of phases has no other structure of this formula, so none was compared.", "Nearly all the compounds of At from which the hull is built are copies of like elements' compounds, so a missing competing phase is likelier than usual.", "Spin–orbit coupling, left out unless a result names it, is strong in At. In our r²SCAN tests it raised four astatides' formation energies by 0.2 eV per At atom, lowered KAtF₄'s by as much, and narrowed the astatides' gaps by up to 0.9 eV.", "Astatine has no stable isotope, so this crystal is radioactive.", "The gap in r²SCAN+rVV10 is typically 20 to 30% too narrow, by our tests.", "With spin–orbit coupling a gap in r²SCAN+rVV10 is usually too narrow, so it needn't be nearer the real one than the gap without."], "structure": {"cell": {"a": 5.669, "c": 30.47}, "sites": [["Cs", "2a", 0, 0, 0], ["Cs", "4e", 0, 0, 0.1741], ["Ca", "4e", 0, 0, 0.4064], ["At", "4e", 0, 0, 0.3018], ["Br", "2b", 0, 0, 0.5], ["Br", "8g", 0, 0.5, 0.0901]], "relaxed_in": "r²SCAN+rVV10", "before_relaxation": {"source": "a guess, made by putting other elements into another crystal's structure, with its cell estimated from like compounds, by learned potentials and a fit to DFT's volumes", "space_group": "I4/mmm", "cell": {"a": 5.745, "c": 30.808}, "sites": [["Cs", "2a", 0, 0, 0], ["Cs", "4e", 0, 0, 0.171], ["Ca", "4e", 0, 0, 0.4063], ["At", "4e", 0, 0, 0.3019], ["Br", "2b", 0, 0, 0.5], ["Br", "8g", 0, 0.5, 0.0909]]}}, "values": {"formation_energy_eV_per_atom": -2.07, "energy_above_hull_meV_per_atom": 0, "band_gap_eV": 4.26, "gap_is_direct": true, "least_direct_gap_eV": 4.26, "density_g_per_cm3": 4.4, "volume_Å3_per_atom": 40.81, "magnetic_order": "none", "formation_energy_with_spin_orbit_eV_per_atom": -2.03, "band_gap_with_spin_orbit_eV": 3.48, "least_direct_gap_with_spin_orbit_eV": 3.48, "dimensions_of_bonding": 3, "is_polar": false, "nearest_neighbours_Å": {"Ca–Br": 2.84, "Ca–At": 3.19, "Cs–Br": 3.82}, "neighbours": {"Cs1": "12 Br (8 at 3.95 and 4 at 4.01 Å) [CsBr₁₂ cuboctahedron]", "Cs2": "4 Br at 3.82 Å and 5 At (1 at 3.89 and 4 at 4.08 Å)", "Ca": "5 Br (4 at 2.84 and 1 at 2.85 Å) and 1 At at 3.19 Å [CaBr₅At octahedron]", "At": "1 Ca at 3.19 Å and 5 Cs (1 at 3.89 and 4 at 4.08 Å)", "Br1": "2 Ca at 2.85 Å (180° apart) and 4 Cs at 4.01 Å", "Br2": "2 Ca at 2.84 Å (176° apart) and 4 Cs (2 at 3.82 and 2 at 3.95 Å)"}, "lowest_mixture_of_other_formulas": [{"formula": "CsCaBr3", "space_group": "I4/mcm", "share_of_atoms": 0.694, "formation_energy_eV_per_atom": -2.256, "structure_is_by_analogy": true}, {"formula": "CsAt", "space_group": "Pm-3m", "share_of_atoms": 0.167, "formation_energy_eV_per_atom": -1.614, "structure_is_by_analogy": true}, {"formula": "CsCaAt3", "space_group": "Pnma", "share_of_atoms": 0.139, "formation_energy_eV_per_atom": -1.614, "structure_is_by_analogy": true}], "energy_above_that_mixture_meV_per_atom": -10}, "notes_on_the_results": {"notes": ["Through its 5 Br, Ca shares corners with 5 Ca (Ca–Br–Ca 176 to 180°). That count leaves out Cs and At.", "The formation energy is relative to bcc Cs, fcc Ca, solid At₂ (a calculated form, as the solid has never been made) and solid Br₂.", "The relaxed crystal is itself among the listed phases, one built by analogy with a form of Cs₃Ca₂I₂Br₅.", "No moments survive from a start with parallel spins.", "The band gap is direct, at Γ."]}, "run_times": {"relaxation_and_ground_state": ["The learned potential PET-MAD, first guess at the structure, which DFT may not use (12 atoms): 7 s on 4 vCPUs (AMD EPYC).", "Our DFT code, r²SCAN+rVV10 single point, 2 runs (12 atoms, 25 k-points): 32 s and 62 s (spin-polarised) on 4 vCPUs (Intel Xeon).", "Our DFT code, r²SCAN+rVV10 relaxation (12 atoms, 25 k-points, 12 steps): 4.5 min on 4 vCPUs (Intel Xeon).", "Our DFT code, r²SCAN+rVV10 relaxation (12 atoms, 100 k-points, 2 steps): 54 s on 16 vCPUs (Intel Xeon).", "Our DFT code, r²SCAN+rVV10 single point with band energies (12 atoms, 25 k-points, bands at 26 k-points): 14 s on 16 vCPUs (Intel Xeon).", "Our DFT code, r²SCAN+rVV10 single point with band energies (12 atoms, 25 k-points, bands at 9 k-points): 39 s on 4 vCPUs (Intel Xeon).", "Our DFT code, r²SCAN+rVV10+SOC single point with band energies, 2 runs (12 atoms, 25 k-points): 88 s (bands at 8 k-points) and 4.0 min (with a search for the band edges over many further k-points) on 16 vCPUs (Intel Xeon).", "Together these used 2.2 vCPU-hours."]}}